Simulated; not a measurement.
{"property": "nucleation of a metal on a surface: a small cluster, flat against heaped", "metal": "Zn", "atoms": 4, "substrate": "β-Si₃N₄(10-10) with 4.5 NH₂ and 4.5 NH per nm²", "series": ["Zn clusters on β-Si₃N₄(10-10) with 4.5 NH₂ and 4.5 NH per nm², by the number of atoms", "Clusters of 4 atoms on β-Si₃N₄(10-10) with 4.5 NH₂ and 4.5 NH per nm², by the metal", "Clusters of 4 Zn atoms, by the substrate"], "slab": "The slab was cut from the bulk crystal, with six planes of Si. Its lowest layers are held at the bulk's places, and their cut bonds are capped with H. Its top was annealed with the learned potential PET-MAD-S 1.6, and r²SCAN+rVV10 then chose among several forms. Its cell has 120 atoms.", "method": "Plane-wave PAW DFT, with a dipole correction, a 2×2 k-mesh and 0.03 eV of Gaussian smearing, from which the energies are extrapolated to none. r²SCAN+rVV10 (cutoff 510 eV) chose the structures. PBEsol (510 eV) and rev-vdW-DF2 (510 eV) relaxed those again wherever they give a value, with no wider search. All are on r²SCAN+rVV10's lattice. HSE06+D3(BJ) (510 eV) gives single points on r²SCAN+rVV10's structures. In the DFT code each final energy had a search for lower electronic states with collinear spins, which doesn't try every magnetic order. There is no spin–orbit, zero-point or thermal term, and no vibrations were calculated. The free atom is in each method's lowest state, which needn't be the real atom's.", "search": "The learned potentials PET-MAD-S v1.6.0 and PET-OMat-S v1.0.0 (with D3) and a third one relaxed 450 random, grown and altered starts, and any that split or came within 4.3 Å of its periodic image was dropped. r²SCAN+rVV10 at 450 eV on a 1×1 k-mesh shifted off Γ began to relax 19 of their low structures, and went on with 8, of which 2 had the full settings. A potential also chose some of the relaxations' steps, but every structure here ends on DFT's own forces (at most 0.06 eV/Å, or 0.08 in the other relaxed methods).", "definitions": "A cluster is heaped if an atom sits on top of others, or stands over 1.2 Å above one and clearly further from the slab, so an upright one counts. Any other is called flat, and can be tilted, puckered or even three-dimensional. Either may be a saddle. One under which a bond of the slab has parted counts apart, as reacted. Reactions, alloying and defects weren't searched for. But for their difference, the energies are of the lower of flat and heaped, and a positive binding is a gain.", "known_errors": "This method missed our own marks against measurements. In r²SCAN+rVV10, dimers' binding on metals had a median error of 47% (0.09 eV; always guessing the measured median gives 34%), too strong in 6 of 14, with the right sign in 10 of 11 changes over 0.1 eV. Lone atoms' binding, nearly all on metals, had a median error of 26% (0.53 eV; always guessing the measured median gives 15%), too strong in 21 of 26, with the right sign in 48 of 62 changes over 0.1 eV. Whether the flat cluster of six is the lower gave the observed wetting in 50 of 59 pairs, and wrongly said 'wets' in 9 and 'does not wet' in 0, while guessing that metals alone are wetted gets 50. No nitride, silica or passivated face was among these. A search of twice the effort from another seed, on 25 random pairs of this sort, ended over 0.1 eV lower for 8 of 129 structures and as much higher for 1 (by at most 1.2 eV, or 11% of that one's binding against free atoms). It found 6 forms that the first hadn't, and missed 3. With a denser mesh (and a metal one layer thicker) or a wider sheet, the binding per atom of 12 clusters of four against free atoms moved by at most 0.09 eV (2%). Heaped less flat moved by at most 0.11 eV (10% of its mean size), but for one case whose new search missed the lowest heap, by 2.0 eV.", "doubts": ["Some of these results are doubtful; see the notes after them."], "energies_eV": {"heaped less flat, for the whole cluster (positive if flat is lower)": {"r²SCAN+rVV10": -0.66, "PBEsol": -0.75, "rev-vdW-DF2": -0.42, "HSE06+D3(BJ)": -0.37}, "binding per atom, against lone adatoms": {"r²SCAN+rVV10": 0.45, "PBEsol": 0.49, "rev-vdW-DF2": 0.18, "HSE06+D3(BJ)": 0.17}, "binding of the last atom, against a lone adatom": {"r²SCAN+rVV10": 1.01, "PBEsol": 1.11, "rev-vdW-DF2": 0.6}, "energy per atom over the bulk metal": {"r²SCAN+rVV10": 1.0, "PBEsol": 0.98, "rev-vdW-DF2": 0.73}, "binding per atom, against free atoms": {"r²SCAN+rVV10": 0.69, "PBEsol": 0.6, "rev-vdW-DF2": 0.38, "HSE06+D3(BJ)": 0.57}, "binding against two clusters, of 2 and 2 atoms": {"r²SCAN+rVV10": 1.5, "PBEsol": 1.61, "rev-vdW-DF2": 0.61, "HSE06+D3(BJ)": 0.45}}, "agreement_on_the_sign": {"heaped less flat, for the whole cluster (positive if flat is lower)": "all 4 methods agree", "binding per atom, against lone adatoms": "all 4 methods agree"}, "structures_in_r²SCAN+rVV10": {"surface_cell_ang": [[11.56, 0.0], [-1.57, 11.45]], "flat": {"shape": "planar", "raised_atoms": 0, "distances_between_neighbours_ang": [2.5, 2.61, 2.65, 2.77], "each_atom's_nearest_in_the_slab_ang": ["H 2.59, H 2.69", "H 2.67, H 2.79, H 2.98", "N 2.17, N 2.19", "H 2.67, H 2.85, H 3.02"], "heights_over_the_clean_slab's_highest_atom_but_H_ang": [0.99, 1.04, 0.65, 1.08], "largest_move_of_a_slab_atom_but_H_ang": 0.23, "bader_charge_e": 0.01, "atoms'_Hirshfeld_moments_muB": [0.0, 0.0, 0.0, 0.0], "moment_of_the_cell_muB": 0.0, "highest_filled_and_lowest_empty_level_on_the_mesh_from_the_vacuum_eV": [-3.8, -2.35], "binding_within_the_cluster_lifted_off_and_frozen_eV": 0.62, "binding_of_that_frozen_cluster_to_the_slab_eV": 1.46, "distance_to_its_periodic_image_ang": 7.3, "atoms_from_its_middle_ang": ["Zn -0.15 -0.59 0.05", "Zn -2.15 0.91 0.10", "Zn 0.39 1.94 -0.29", "Zn 1.90 -2.27 0.14"], "nearest_slab_atoms_ang": ["N 2.44 2.31 -0.91", "N 0.22 4.03 -0.93", "H -1.17 0.06 -2.24", "H 0.82 -1.66 -2.22", "H 0.91 4.58 -0.42", "H 2.79 3.16 -0.49", "H -0.70 4.40 -0.64", "H 3.05 1.55 -0.60", "H -3.25 1.92 -2.25", "H 4.07 -0.60 -0.63", "H -4.19 -1.21 -0.33", "H -1.84 -3.04 -0.42", "H 3.17 -3.67 -2.22", "H 0.35 -4.90 -0.43", "Si 2.54 2.39 -2.68", "N 1.47 1.20 -3.32", "Si 0.34 4.28 -2.68"]}, "heaped": {"shape": "three-dimensional", "raised_atoms": 1, "distances_between_neighbours_ang": [2.48, 2.48, 2.49, 2.66, 2.66, 2.69], "each_atom's_nearest_in_the_slab_ang": ["H 2.74, H 2.83, H 3.05", "H 2.73, H 2.86, H 3.03", "N 2.18, N 2.19", "N 4.39"], "heights_over_the_clean_slab's_highest_atom_but_H_ang": [1.14, 1.16, 0.71, 3.06], "largest_move_of_a_slab_atom_but_H_ang": 0.35, "bader_charge_e": -0.05, "atoms'_Hirshfeld_moments_muB": [0.0, 0.0, 0.0, 0.0], "moment_of_the_cell_muB": 0.0, "highest_filled_and_lowest_empty_level_on_the_mesh_from_the_vacuum_eV": [-4.34, -2.41], "binding_within_the_cluster_lifted_off_and_frozen_eV": 1.39, "binding_of_that_frozen_cluster_to_the_slab_eV": 1.36, "distance_to_its_periodic_image_ang": 9.1, "atoms_from_its_middle_ang": ["Zn -1.47 0.22 -0.37", "Zn 0.37 -1.45 -0.36", "Zn 0.99 1.10 -0.81", "Zn 0.11 0.13 1.54"], "nearest_slab_atoms_ang": ["N 1.00 3.17 -1.49", "N 3.06 1.28 -1.50", "H 3.49 2.06 -1.00", "H 1.77 3.66 -1.04", "H 3.57 0.44 -1.20", "H 0.14 3.65 -1.18", "H -0.59 -0.70 -2.80", "H -2.64 1.09 -2.80", "H 1.41 -2.43 -2.83", "H -1.56 -3.72 -0.93", "H -3.72 -1.75 -0.97", "Si 1.09 3.34 -3.25", "Si 3.27 1.43 -3.25"]}}, "states_in_HSE06+D3(BJ)": {"flat": {"moment_of_the_cell_muB": 0.0, "highest_filled_and_lowest_empty_level_on_the_mesh_from_the_vacuum_eV": [-3.82, -2.07]}, "heaped": {"moment_of_the_cell_muB": 0.0, "highest_filled_and_lowest_empty_level_on_the_mesh_from_the_vacuum_eV": [-4.41, -2.17]}, "clean slab": {"band_edges_from_the_vacuum_on_a_2x2_mesh_through_Gamma_eV": [-5.44, -0.76]}, "D3's_part_of_heaped_less_flat_which_can_jump_with_coordination_eV": 0.31}, "lone_adatom": {"binding_against_the_free_atom_eV": {"r²SCAN+rVV10": 0.24, "PBEsol": 0.11, "rev-vdW-DF2": 0.2, "HSE06+D3(BJ)": 0.4}, "in_r²SCAN+rVV10": {"each_atom's_nearest_in_the_slab_ang": ["H 2.80, H 2.92, H 2.98, N 3.04, H 3.08"], "heights_over_the_clean_slab's_highest_atom_but_H_ang": [0.86], "largest_move_of_a_slab_atom_but_H_ang": 0.04, "bader_charge_e": 0.02, "atoms'_Hirshfeld_moments_muB": [0.0], "moment_of_the_cell_muB": 0.0, "highest_filled_and_lowest_empty_level_on_the_mesh_from_the_vacuum_eV": [-4.94, -1.11]}}, "free_atom's_unpaired_electrons": {"r²SCAN+rVV10": 0.0, "PBEsol": 0.0, "rev-vdW-DF2": 0.0, "HSE06+D3(BJ)": 0.0}, "bulk_metal_cohesive_energy_eV": {"r²SCAN+rVV10": 1.69, "PBEsol": 1.58, "rev-vdW-DF2": 1.1}, "clean_slab_in_r²SCAN+rVV10": {"band_edges_from_the_vacuum_on_a_2x2_mesh_through_Gamma_eV": [-4.8, -0.71]}, "other_runs": "Those of the lone adatom, the clean slab and the other references are in this pair's record of two atoms, and each smaller cluster's in its own.", "notes_on_the_results": {"doubts": ["Under the heaped cluster of 3, a slab atom over 4.5 Å away moved by 1.3 Å, so its energy may include a change of the surface itself.", "Under the heaped cluster, a slab atom over 4.5 Å away moved by 1.3 Å, so its energy may include a change of the surface itself."]}, "run_times": ["relaxations with a learned potential, and not DFT, 5 runs (124 atoms): 1 to 20 s each on one shared H100.", "search for a cluster's structures on the learned potential PET-MAD-S v1.6.0 (124 atoms): 1,454 s on 8 vCPUs (AMD EPYC).", "search for a cluster's structures on the learned potential PET-OMat-S v1.0.0 (124 atoms): 773 s on 8 vCPUs (AMD EPYC).", "r²SCAN+rVV10 points of a first look at a cluster, in the DFT code, 9 runs (124 atoms): 11 to 19 s each on one H100.", "r²SCAN+rVV10 points of a first look at a cluster (first steps chosen on PET-MAD-S v1.6.0, corrected to them), in the DFT code, 2 runs (124 atoms): 21 to 22 s each on one H100.", "r²SCAN+rVV10 points of a first look at a cluster (first steps chosen on PET-OMat-S v1.0.0, corrected to them), in the DFT code, 8 runs (124 atoms): 18 to 23 s each on one H100.", "r²SCAN+rVV10 points that relax a cluster, in the DFT code, 5 runs (124 atoms): 13 to 20 s each on one H100.", "r²SCAN+rVV10 points that relax a cluster (first steps chosen on PET-OMat-S v1.0.0, corrected to them), in the DFT code, 3 runs (124 atoms): 19 to 47 s each on one H100.", "r²SCAN+rVV10 points that relax a cluster, with the search for lower states (first steps chosen on PET-OMat-S v1.0.0, corrected to them), in the DFT code, 2 runs (124 atoms): 28 to 42 s each on one H100.", "PBEsol points that relax a cluster, with the search for lower states (first steps chosen on PET-OMat-S v1.0.0, corrected to them), in the DFT code, 2 runs (124 atoms): 27 s each on one H100.", "rev-vdW-DF2 points that relax a cluster, with the search for lower states (first steps chosen on PET-OMat-S v1.0.0, corrected to them), in the DFT code, 2 runs (124 atoms): 23 to 26 s each on one H100.", "HSE06+D3(BJ) single point of a cluster on its slab, with the search for lower states, in the DFT code, 2 runs (124 atoms): 39 to 40 s each on one H100.", "r²SCAN+rVV10 single points of a cluster lifted off its slab, with the search for lower states, in the DFT code, 2 runs (4 atoms): 9 to 10 s each on one H100."]}